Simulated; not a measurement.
{"formula": "KCe2S4", "space_group": "Pnma", "property": "Bader charges", "method": {"name": "r²SCAN+rVV10, with Bader's analysis of the density", "program": "our DFT code", "known_error": "In our tests on over 100 crystals, our DFT code's and VASP's mean charges of an element differed by 0.01 e in the median, and by about 0.3 e at most, in perchlorates, where our DFT code's match a calculation with all the electrons."}, "notes": ["A Bader charge is not an oxidation state: in a salt it's usually smaller, and in an alloy it also counts how the atoms share the space.", "Our own script averages the atoms' charges, and gives any maximum of the density on a bond between two like atoms of a non-metal or metalloid to those atoms.", "Electrons between the atoms, as in an electride, count as an atom's unless the density has a maximum there.", "The remaining notes are on the crystal's structure and ground state.", "r²SCAN leaves the 4f electron of trivalent Ce at the Fermi level, which can make an insulator a metal. A partly filled 4f shell has several states in r²SCAN, and a calculation can end in one that is up to 0.1 eV per atom above the lowest.", "r²SCAN+rVV10 can give a metal moments that are too large, or that the real one lacks, and can choose the wrong order."], "values": {"mean_charges_e": {"K": 0.82, "Ce": 1.97, "S": -1.19}, "mean_basin_volumes_Å3": {"K": 20.6, "Ce": 19.5, "S": 31.8}}, "structure": {"cell": {"a": 12.15, "b": 4.171, "c": 14.735}, "sites": [["K", "4c", 0.2484, 0.25, 0.1572], ["Ce", "4c", 0.0789, 0.25, 0.3927], ["Ce", "4c", 0.0738, 0.25, 0.8933], ["S", "4c", 0.0707, 0.25, 0.5791], ["S", "4c", 0.2876, 0.25, 0.8308], ["S", "4c", 0.3731, 0.25, 0.5122], ["S", "4c", 0.4874, 0.25, 0.2833]], "relaxed_in": "r²SCAN+rVV10", "starting_structure": "a guess, made by putting other elements into another crystal's structure, and relaxing or resizing it with learned potentials"}, "ground_state": {"method": "r²SCAN+rVV10", "program": "our DFT code", "energy_above_hull_meV_per_atom": 21, "magnetic_order": "antiferromagnetic"}, "notes_on_the_results": {"notes": ["The remaining notes are on the crystal's structure and ground state.", "The ground state's Fermi level lies less than 0.1 eV above a gap of about 1.0 eV, with 4 electrons between them for every 28 atoms, and less than 0.1 eV below a gap of about 0.6 eV, with 4 holes between them for every 28 atoms."]}, "run_times": {"this_property": ["Our DFT code, r²SCAN+rVV10 single point with Bader charges (28 atoms, 120 k-points, spin-polarised): 35 min on 16 vCPUs (Intel Xeon)."]}}